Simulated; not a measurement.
{"property": "how strain changes a point defect's energies", "host": "monoclinic HfO2", "formula": "HfO2", "defect": "W on a site of Hf paired with a vacancy of Hf", "symbol": "W_Hf–v_Hf", "method": "Plane-wave PAW DFT, in a supercell of 144 sites with one k-point away from Γ, Gaussian smearing of 0.01 eV and no symmetry, at 0 K and without vibrations, dispersion or spin–orbit coupling. Each charge starts from its own lowest site, structure and spin, which a search of many sites, rebonded shapes and random moves had found in r²SCAN and HSE06, without strain and with an older build. HSE06 relaxed the atoms to 0.005 eV/Å without strain, and to 0.01 at each strain of the series. DD-r²SCAN and r²SCAN each moved the atoms again, without strain. Each method has its own lattice and elastic constants, and its cutoff's middle is 510 eV in HSE06, 570 eV in DD-r²SCAN and 570 eV in r²SCAN. DD-r²SCAN is a dielectric-dependent global hybrid on r²SCAN, whose 22.0% of exact exchange is the inverse of r²SCAN's optical permittivity. Each relaxed cell was searched for lower electronic states, with an open shell's net spin held. A strained one starts from the unstrained structure and magnetic order, so another form may come lower under strain. Dipoles come from the stress less the perfect supercell's, averaged over the defect's own symmetry. Charged formation energies have Kumagai and Oba's correction, with r²SCAN's static permittivity and its slope in the strain. Their dipoles take the band edge's own slope, in place of the program's estimated offset.", "known_error": "Against measurements, and as a share of their mean size, HSE06 missed the volumes of 12 dopants in Si, Ge, GaAs and diamond by 20% on average, the pressure shifts of 16 levels in Si, Ge, GaAs and InP by 19%, and the traceless dipoles of 6 defects in Si and diamond by 26%, with every clear sign right. Most of those levels' shifts are largely the band's own. No other host was checked, and so no oxide or nitride.", "definitions": "Strain and stress are positive in tension. The conventional cell's a lies along x and its b in the plane of x and y, and tensors are listed as xx, yy, zz, yz, xz and xy. The elastic dipole is minus the formation energy's slope in the strain, with the atoms' chemical potentials fixed. The relaxation volume is that energy's slope in the pressure, where 1 Å³ is 6.24 meV/GPa. It's the crystal's change of volume at a fixed number of sites. An atom's listed neighbours are only its nearest, and may leave out bonds that are over about a tenth longer. So these volumes and the series leave out the new site that a vacancy's atom may take elsewhere, which its formation volume and enthalpy would include. A charged defect's values depend on where its electrons go, and have the Fermi level tied to the valence band's top unless they name the conduction band. Where a strain splits either edge, dipoles and slopes take its mean, while the series takes the highest valence state and the lowest conduction one. Under biaxial strain the crystal is a film on the named plane with a free face, and under uniaxial stress a bar along the named direction with free sides, both by linear elasticity. The values hold only for the printed form and its copies under the host's symmetry. Any form on an unlike site or along an unlike bond wasn't strained, though it can lie close in energy and have slopes of the other sign.", "notes": ["By the search it can also take the charge -4, +1 and +2, at which it wasn't strained.", "All the methods share a supercell and k-point that needn't have the host's symmetry. Where an unpaired electron has nearly equal orbitals to choose from, that can pick one or turn the dipole.", "At a biaxial strain of -2% in HSE06, the charge -2 may have changed its form, as an atom moved 0.35 Å and its energy is 28 meV lower than the stresses account for.", "At a biaxial strain of -2% in HSE06, the charge -3 may have changed its form, as an atom moved 0.29 Å and its energy is 49 meV lower than the stresses account for."], "host_crystal": {"space_group": "P2_1/c", "a_b_c_Å": {"HSE06": [5.127, 5.174, 5.302], "DD-r²SCAN": [5.102, 5.164, 5.274], "r²SCAN": [5.113, 5.182, 5.295]}, "β_in_HSE06_degrees": 99.6, "volume_per_atom_Å3": {"HSE06": 11.56, "DD-r²SCAN": 11.42, "r²SCAN": 11.53}, "bulk_modulus_GPa": {"HSE06": 209, "DD-r²SCAN": 202, "r²SCAN": 195}, "elastic_constants_in_HSE06_GPa": {"C11": 358, "C12": 180, "C13": 107, "C15": 45, "C22": 421, "C23": 174, "C25": -9, "C33": 305, "C35": 2, "C44": 97, "C46": -11, "C55": 101, "C66": 141}, "band_gap_eV": {"HSE06": 5.72, "DD-r²SCAN": 6.59, "r²SCAN": 4.59}, "gap_under_pressure_meV_per_GPa": {"HSE06": 0.4, "DD-r²SCAN": 7.8, "r²SCAN": 5.4}, "dipole_to_add_per_unit_charge_for_the_conduction_band_in_HSE06_eV": [0.9, 1.7, -2.1, 0.0, -2.7, 0.0]}, "states": [{"charge": -2, "net_spin_μB": 0, "structure_in_HSE06": {"point_group_within_0.1_Å": "1", "in_words": "One W has 3 O at 1.75 to 1.88 Å and 4 O at 2.18 to 2.29 Å, and lies 0.19 Å from a site of Hf, which in the perfect crystal has 7 neighbours at a mean 2.15 Å. A site of Hf, which in the perfect crystal has 7 neighbours at a mean 2.15 Å, is empty, with 2 O at 2.12 to 2.18 Å and 5 O at 2.35 to 2.50 Å from its middle. The host's other largest moves are O by 0.31 Å.", "nearest_atoms_Å": ["W -1.15 0.23 -1.04", "O 0.20 -0.87 -1.09", "O -0.73 0.80 0.61", "O -0.16 1.64 -1.79", "O -0.01 -1.86 1.75", "O -1.98 -1.19 -2.48", "O -2.92 1.29 -0.22", "O -2.37 -1.29 0.04", "O -2.37 1.22 -2.72", "O 1.89 1.35 2.61", "O 2.82 -1.46 -0.11", "O 2.37 1.44 -0.22", "O 2.44 -1.40 2.83"]}, "Bader_charges_and_volumes_in_HSE06": "W +3.16 e and 9.0 Å³; the perfect host's Hf +2.77 e and 9.8 Å³; the perfect host's O -1.39 e and 12.5 Å³", "elastic_dipole_eV": {"HSE06": [7.4, -3.2, -5.3, -0.7, -1.8, -0.7], "DD-r²SCAN": [7.8, -4.2, -3.7, -0.6, -2.2, -0.9], "r²SCAN": [7.3, -4.0, -4.0, -0.7, -1.8, -0.8]}, "relaxation_volume_Å3": {"HSE06": 0.3, "DD-r²SCAN": 1.3, "r²SCAN": 1.0}, "relaxation_volume_with_the_Fermi_level_at_the_conduction_band_Å3": {"HSE06": 0.2, "DD-r²SCAN": -1.2, "r²SCAN": -0.8}, "slopes_of_the_formation_energy": {"meV_per_%_of_biaxial_strain": {"(0 0 1)": {"HSE06": -96, "DD-r²SCAN": -77, "r²SCAN": -77}}, "meV_per_%_of_strain_under_uniaxial_stress": {"[1 0 0]": {"HSE06": -102, "DD-r²SCAN": -109, "r²SCAN": -101}}}}, {"charge": -3, "net_spin_μB": 1, "structure_in_HSE06": {"point_group_within_0.04_Å": "1", "in_words": "One W has 3 O at 1.81 to 1.96 Å and 4 O at 2.23 to 2.31 Å, and lies 0.16 Å from a site of Hf, which in the perfect crystal has 7 neighbours at a mean 2.15 Å. A site of Hf, which in the perfect crystal has 7 neighbours at a mean 2.15 Å, is empty, with 7 O at 2.13 to 2.50 Å from its middle. The host's other largest moves are O by 0.36 Å. The largest moments, in μB, are 0.74 on W.", "nearest_atoms_Å": ["W 1.17 -0.23 1.04", "O 0.76 -0.78 -0.63", "O -0.33 0.83 1.18", "O 0.11 -1.68 1.84", "O 0.00 1.87 -1.75", "O 2.37 1.31 -0.04", "O 1.94 1.25 2.52", "O 2.36 -1.20 2.70", "O 2.98 -1.34 0.16", "O -1.91 -1.35 -2.61", "O -2.88 1.45 0.10", "O -2.40 -1.45 0.22", "O -2.46 1.40 -2.83"]}, "Bader_charges_and_volumes_in_HSE06": "W +2.83 e and 10.2 Å³", "elastic_dipole_eV": {"HSE06": [11.8, -0.7, -5.1, 0.1, -2.0, 0.4], "DD-r²SCAN": [12.9, -1.5, -2.2, 0.0, -2.6, 0.4], "r²SCAN": [12.2, -1.5, -2.7, 0.0, -2.2, 0.2]}, "relaxation_volume_Å3": {"HSE06": 2.0, "DD-r²SCAN": 3.8, "r²SCAN": 3.4}, "relaxation_volume_with_the_Fermi_level_at_the_conduction_band_Å3": {"HSE06": 1.8, "DD-r²SCAN": 0.1, "r²SCAN": 0.8}, "slopes_of_the_formation_energy": {"meV_per_%_of_biaxial_strain": {"(0 0 1)": {"HSE06": -165, "DD-r²SCAN": -142, "r²SCAN": -139}}, "meV_per_%_of_strain_under_uniaxial_stress": {"[1 0 0]": {"HSE06": -137, "DD-r²SCAN": -150, "r²SCAN": -141}}}}], "levels": [{"transition": "(-2/-3)", "above_the_valence_band_eV": {"HSE06": 3.94, "DD-r²SCAN": 4.29, "r²SCAN": 3.29}, "growth_of_its_distance_from_the_valence_band_meV_per_GPa": {"HSE06": 11, "DD-r²SCAN": 16, "r²SCAN": 15}, "growth_of_its_distance_from_the_conduction_band_meV_per_GPa": {"HSE06": -10, "DD-r²SCAN": -8, "r²SCAN": -10}}], "agreement_of_the_methods": "Each of the defect's volumes and slopes has 3 methods. Of the 10 that aren't close to zero, they differ on the sign of 1 (the volume of the charge -2 at the conduction band), and their range is a median 28% of the largest size. They agree on the order of the charges' volumes.", "series_in_HSE06": {"hydrostatic_pressure": {"volume_change_%": [-1.5, 0.0, 1.5], "pressure_GPa": [3.05, 0.0, -3.16], "band_gap_eV": [5.732, 5.718, 5.723], "charge_-2": {"change_in_formation_energy_meV": [11, 0, -4], "mean_distance_from_W_to_its_3_nearest_O_Å": [1.808, 1.807, 1.807], "mean_distance_from_an_empty_site_of_Hf_to_its_neighbours_Å": [2.316, 2.338, 2.362]}, "charge_-3": {"change_in_formation_energy_meV": [53, 0, -28], "mean_distance_from_W_to_its_3_nearest_O_Å": [1.87, 1.871, 1.872], "mean_distance_from_an_empty_site_of_Hf_to_its_neighbours_Å": [2.333, 2.353, 2.376]}, "(-2/-3)_above_the_valence_band_eV": [3.984, 3.941, 3.917]}, "biaxial_strain_on_(0 0 1)": {"strain_%": [-2.0, -1.0, 0.0, 1.0, 2.0], "stress_GPa": [-8.91, -4.41, 0.0, 4.24, 8.28], "volume_change_per_unit_strain": 1.08, "band_gap_eV": [5.882, 5.782, 5.718, 5.67, 5.63], "rise_of_the_valence_top_beyond_its_mean_slope_meV": [-37, -8, 0, -7, -28], "charge_-2": {"change_in_formation_energy_meV": [64, 77, 0, -104, -236], "mean_distance_from_W_to_its_3_nearest_O_Å": [1.788, 1.803, 1.807, 1.811, 1.813], "mean_distance_from_an_empty_site_of_Hf_to_its_neighbours_Å": [2.27, 2.316, 2.338, 2.36, 2.382]}, "charge_-3": {"change_in_formation_energy_meV": [239, 159, 0, -164, -338], "mean_distance_from_W_to_its_3_nearest_O_Å": [1.861, 1.867, 1.871, 1.875, 1.878], "mean_distance_from_an_empty_site_of_Hf_to_its_neighbours_Å": [2.306, 2.334, 2.353, 2.373, 2.394]}, "(-2/-3)_above_the_valence_band_eV": [4.117, 4.023, 3.941, 3.882, 3.839]}, "uniaxial_stress_along_[1 0 0]": {"strain_%": [-1.0, 0.0, 1.0], "stress_GPa": [-2.48, 0.0, 2.59], "volume_change_per_unit_strain": 0.49, "band_gap_eV": [5.737, 5.718, 5.7], "charge_-2": {"change_in_formation_energy_meV": [97, 0, -105], "mean_distance_from_W_to_its_3_nearest_O_Å": [1.808, 1.807, 1.807], "mean_distance_from_an_empty_site_of_Hf_to_its_neighbours_Å": [2.332, 2.338, 2.346]}, "charge_-3": {"change_in_formation_energy_meV": [132, 0, -141], "mean_distance_from_W_to_its_3_nearest_O_Å": [1.871, 1.871, 1.871], "mean_distance_from_an_empty_site_of_Hf_to_its_neighbours_Å": [2.348, 2.353, 2.36]}, "(-2/-3)_above_the_valence_band_eV": [3.976, 3.941, 3.905]}}, "run_times": ["HSE06 relaxation and search for lower states of the perfect supercell, in the DFT code (144 atoms): 42 s on one H200.", "HSE06 relaxation and search for lower states, in the DFT code, 4 runs (143 atoms): 50 to 59 s each on one H100.", "HSE06 relaxations and searches for lower states under strain of the perfect supercell, in the DFT code, 2 runs (144 atoms): 76 to 92 s each on one H200.", "HSE06 relaxations and searches for lower states under strain of the perfect supercell, in the DFT code (144 atoms): 138 s on one H100.", "HSE06 relaxations and searches for lower states under strain, in the DFT code, 2 runs (143 atoms): 301 to 360 s each on one H100.", "DD-r²SCAN relaxation and search for lower states of the perfect supercell, in the DFT code (144 atoms): 56 s on one H200.", "DD-r²SCAN relaxation and search for lower states, in the DFT code, 2 runs (143 atoms): 69 to 75 s each on one H100.", "r²SCAN relaxation and search for lower states of the perfect supercell, in the DFT code (144 atoms): 178 s on 16 vCPUs (AMD EPYC).", "r²SCAN relaxation and search for lower states, in the DFT code, 2 runs (143 atoms): 238 to 472 s each on 16 vCPUs (AMD EPYC, Intel Xeon)."]}